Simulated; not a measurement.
{"title": "Diffusion of Al through W₂C, as an interstitial", "series": ["Al in conducting carbides, between the sites", "Guests in W₂C, between the sites"], "method": "Plane-wave PAW DFT in our DFT code, in a neutral periodic cell of the ideal crystal, of fixed size, at 0 K, with no zero-point energy or spin–orbit coupling. The learned potential PET-OMat-S 1.0 proposed starting structures, and gives none of the values. r²SCAN relaxed them with quicker settings: a 2×2×2 k-mesh, a smearing of 0.2 eV, coarser grids, larger cores for a host's late metals, and plane waves that fade out around 390 eV. r²SCAN's energies are single points at those structures, on a 6×6×6 mesh (interpolated from a coarser one) with that cutoff at 390 eV and a search for lower electronic and magnetic states, and are extrapolated from a smearing of 0.1 eV to none. PBEsol, RPBE and optB86b-vdW gave single points on the coarse mesh, with spin only where r²SCAN has moments and with those structures stretched to each one's own lattice, and take r²SCAN's correction for the mesh. HSE06 did likewise at r²SCAN's lattice, for r²SCAN's lowest form and highest saddle alone, though a hybrid on so coarse a mesh is unreliable in a conductor.", "search": "The potential found 16 forms and tried 55 paths between them. r²SCAN then made 16 relaxations, screened the saddles that could matter by single points, and made 5 climbing-image elastic bands, from bent starts. No saddle's vibrations were calculated. The search lets the guest push out a host atom that stays near, but adds no other defect to the ideal crystal. This is diffusion through the perfect lattice, while in a real film grain boundaries are often much faster.", "definitions": "The migration barrier is the highest saddle of the lowest path found on which the guest can travel without end, over the defect's lowest form. The highest saddle over the guest's own element is the solution energy plus the barrier. The guest comes from face-centred cubic Al. The host's formation energy takes its carbon from diamond. A relaxation volume is by how much the defect would swell the crystal at a fixed shape (which the bulk modulus also assumes), and directions are on the conventional cell's three axes.", "known_errors": "Interstitials' barriers in compounds haven't been checked against measurements. In tests, a final mesh 1.6 times as dense moved 9 barriers by 0.01 eV on average (0.4% of their size, and 0.03 eV at most), and 21 vacancies' formation energies by 0.03 eV on average (1.4% of their size, and 0.13 eV at most). Cells of twice the size moved 14 barriers by 0.09 eV on average (3.0% of their size, and 0.39 eV at most), and 12 vacancies' formation energies by 0.07 eV on average (2.3% of their size, and 0.29 eV at most). VASP in our DFT code's place moved 7 barriers by 0.01 eV on average (0.3% of their size, and 0.02 eV at most), and 4 vacancies' formation energies by 0.01 eV on average (0.3% of their size, and 0.02 eV at most). The search can miss a lower path or form. Of 53 routes that a test searched again, twice as hard and with other potentials, 4 ended with a saddle or a resting form over 0.1 eV lower, and 2 with one that much higher, by up to 23% of the barrier. ", "host": {"name": "W₂C", "structure": "ε-Fe₂N type, a hexagonal metal with half its octahedral holes filled", "space_group": "P-31m (162)", "r²SCAN lattice constants, Å": [5.226, 5.226, 4.745], "r²SCAN bulk modulus, GPa": 352, "supercell": "108 sites, at least 11.48 Å from their images", "formation energy, eV per atom": {"r²SCAN": -0.03, "PBEsol": -0.08, "RPBE": -0.05, "optB86b-vdW": -0.07}, "r²SCAN mean Bader charges, e": {"W": 0.89, "C": -1.78}, "r²SCAN chemical potentials, in eV from the pure elements'": {"W-rich": {"W": 0.0, "C": -0.08}, "C-rich": {"W": -0.04, "C": 0.0}}}, "values": {"migration barrier, eV": {"r²SCAN": 0.96, "PBEsol": 1.09, "RPBE": 0.98, "optB86b-vdW": 1.05, "HSE06": 0.96}, "solution energy, eV": {"r²SCAN": 4.75, "PBEsol": 4.63, "RPBE": 4.67, "optB86b-vdW": 4.44}, "highest saddle over the guest's own element, eV": {"r²SCAN": 5.71, "PBEsol": 5.72, "RPBE": 5.65, "optB86b-vdW": 5.5}, "directions": "That barrier is for travel within the (0 0 1) plane or any equivalent.", "migration barrier in all three dimensions, eV": {"r²SCAN": 2.13, "PBEsol": 2.43, "RPBE": 2.15, "optB86b-vdW": 2.31}, "agreement": "r²SCAN, PBEsol, RPBE and optB86b-vdW put the migration barrier from 0.96 to 1.09 eV, a spread of 14% of r²SCAN's value."}, "rates": {"about": "Each is log₁₀ of a rate in s⁻¹, as ν exp(−E/kT) with that functional's energy. ν is 2.9 THz, the frequency in a sine-shaped well of the limiting hop's r²SCAN height, length and mass. That leaves out the entropy and the number of equivalent hops, which can add two or more decades, and an error of 0.1 eV is 0.75 decades at 400 °C.", "one interstitial's passages over the highest saddle": {"100 °C": {"r²SCAN": -0.5, "PBEsol": -2.3, "RPBE": -0.8, "optB86b-vdW": -1.8}, "400 °C": {"r²SCAN": 5.3, "PBEsol": 4.3, "RPBE": 5.1, "optB86b-vdW": 4.6}, "800 °C": {"r²SCAN": 7.9, "PBEsol": 7.3, "RPBE": 7.9, "optB86b-vdW": 7.5}}}, "the lowest form, in r²SCAN": {"form": "The guest lies off the sites, 2.11 Å from the nearest.", "guest's nearest atoms' distances, Å": {"C": [2.16, 2.16], "W": [2.45, 2.45, 2.45, 2.45, 2.45, 2.45]}, "guest's Bader charge, e": 1.8, "guest's Bader volume, Å³": 5.3, "guest's moment, μB": 0.0, "relaxation volume, Å³": 12.5, "atoms around the guest (x y z from it, Å)": "C 0.00 0.00 2.16; C 0.00 0.00 -2.16; W 1.03 1.78 1.34; W -1.03 1.78 -1.34; W 2.05 0.00 -1.34; W -2.05 0.00 1.34; W 1.02 -1.78 1.34; W -1.03 -1.78 -1.34; C 0.00 3.05 0.00; C 2.64 1.52 0.00; C -2.64 1.52 0.00; C 2.64 -1.53 0.00; C -2.64 -1.53 0.00; C 0.00 -3.05 0.00"}, "the highest saddle, in r²SCAN": {"on a hop in which": "the guest moves 1.66 Å and an atom of W moves 1.33 Å", "guest's nearest atoms' distances, Å": {"C": [2.09, 2.38], "W": [2.36, 2.4, 2.48, 2.49, 2.65]}, "guest's Bader charge, e": 1.95, "guest's Bader volume, Å³": 5.1, "guest's moment, μB": 0.0, "relaxation volume, Å³": 14.7, "atoms around the guest (x y z from it, Å)": "C 0.21 -0.76 1.93; W -1.43 0.80 1.70; C -2.27 0.65 -0.26; W 1.40 0.70 -1.81; W -1.56 -0.79 -1.75; W 2.20 -0.85 0.79; W -0.57 -2.44 0.84; W -1.40 2.14 -1.54; C 0.31 -0.83 -2.85; W 1.16 -2.26 -1.58; C 0.20 2.18 2.04; W 1.99 2.18 0.75; C 2.96 0.70 -0.39; W 1.22 0.67 3.07; W -3.25 -1.00 0.66"}, "path": {"about": "Energies here are r²SCAN's with the quicker settings, over form A, which is the lowest with the final ones. These hops can be repeated without end, and each round advances the guest by 2.61 Å along [0 1 0] on average.", "forms": {"A": {"energy, eV": 0.0, "form": "The guest lies off the sites, 2.11 Å from the nearest."}, "B": {"energy, eV": 0.3, "form": "The guest lies off the sites, 2.1 Å from the nearest."}, "C": {"energy, eV": 0.93, "form": "The guest lies off the sites, 0.79 Å from the nearest. Empty or shared site: W (0.8 Å from the guest). An atom of W (2.4 Å from the guest) lies off the sites, 2.18 Å from an atom of C."}}, "hops": [{"from": "B", "to": "C", "in which": "the guest moves 1.66 Å and an atom of W moves 1.33 Å", "top, eV": 1.02}, {"from": "C", "to": "B", "in which": "the guest moves 1.66 Å and an atom of W moves 1.33 Å", "top, eV": 1.02}]}, "run_times": ["r²SCAN relaxation of the perfect supercell, in our DFT code (108 atoms): 67 s on 16 vCPUs (AMD EPYC).", "r²SCAN single points at the full cutoff, on the fine mesh with a search for lower electronic states, and on the coarse mesh, in our DFT code, 4 runs (108 to 109 atoms): 390 to 467 s each on 32 vCPUs (AMD EPYC, Intel Xeon).", "single points in PBEsol, RPBE, optB86b-vdW, in our DFT code, 2 runs (108 to 109 atoms): 149 to 466 s each on 8 vCPUs (AMD EPYC).", "relaxations of a reference crystal or molecule in each functional, in our DFT code, 8 runs (1 to 9 atoms): 4 to 70 s each on 8 vCPUs (AMD EPYC).", "a search for forms and paths with the learned potential PET-OMat-S 1.0, which only proposes structures (109 atoms): 1,729 s on 8 vCPUs (AMD EPYC).", "a stretch of the search for the lowest path, which is many r²SCAN relaxations and elastic bands, in our DFT code, 2 runs (109 atoms): 626 to 4,453 s each on 16 vCPUs (Intel Xeon).", "single points in HSE06, in our DFT code (109 atoms): 45 s on one H200."]}